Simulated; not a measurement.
{"film": "amorphous In–W oxide (In:W = 14:1)", "defect": "an oxygen vacancy", "series": "Oxygen vacancies in amorphous In–W oxide (In:W = 14:1), from site to site", "method": "Plane-wave PAW DFT in our DFT code, at the one k-point (¼, ¼, ¼) and at the film's own fixed lattice. r²SCAN found the structures, with the middle of a smooth cutoff at 330 eV in the searches and then at 540 eV. HSE06, DD-PBE0 and HISS are single points at those structures, at 510 eV. DD-PBE0 has 1/ε∞ = 0.24 of exact exchange, by the film's calculated ε∞, and HISS is a double range-separated hybrid. An even number of electrons was relaxed without spin, and then tested for a lower magnetic state in r²SCAN, but in the hybrids' single points only at saddles with a narrow gap, and where W has about a fifth or more of r²SCAN's highest filled level. \"HSE06, relaxed\" is no single point, but has each structure converged again in HSE06. At each charge DFT relaxed starting structures about the site, and for a full shell that stayed there a learned potential proposed more. The lowest form at the site was taken, which needn't be the lowest in the cell. Where hops were searched, it then settled, step by step, into any lower minimum that it reaches with its electrons kept, either over less than 0.2 eV or, if that minimum is no hop away, by a way no higher than its lowest hop. Values are for the settled form unless they say otherwise. No search was made for single electrons on one or two W ions, which r²SCAN may not hold. A vacancy lies at that O site of the perfect film which is left over when all O are matched to those by the least movement, so it can move while trapped electrons stay on some of the same metals. An ionised one often settles at another site, and its main level then includes that move. Annealing, which wasn't done, would let an ionised one find lower sites and the glass close up further about it, and so raise its levels. Where no other start held two electrons, some moved metals or an O by 1 to 3 Å to make room for them, and how fast such a form arises is unknown. A hop moves an O or H by over 1.5 Å to another site, or changes what an H is bonded to. It keeps any trapped electrons at every minimum and saddle on its way, and in r²SCAN has a barrier back of at least 0.15 eV. Its barrier is r²SCAN's highest saddle over the start, with no zero-point energy or correction for images. Where it has several, those within 0.1 eV of that one were tested too, and some lower ones, as where its prefactor is large. Its rate adds the waiting time over any of them that lengthens the wait by a quarter or more in some method. An untested one may still be the slowest. A rate is along that one way, and counts no time in any minimum but the start. A hop's end may fall further. A single hop may be undone, so these aren't the activation energies of diffusion. Climbing-image nudged elastic bands (NEBs) ran towards the likeliest neighbouring minima. A saddle was sought at each hump, and any that converged was relaxed down both sides, until saddles, or NEBs with no hump, joined the two ends, or a few rounds had run. The lowest hops found are given, with each sort of end in turn. Rates are from harmonic transition-state theory with quantum modes and no thermal expansion, times Skodje and Truhlar's tunnelling factor for a parabolic barrier. A prefactor is one saddle's rate divided by exp(−barrier/kT), so it includes the zero-point energy, which the barrier leaves out. Every method's rate has r²SCAN's prefactor, in which any other mode within 15 cm⁻¹ of zero counts as 15. The modes are the whole cell's, at the lower cutoff. Structures and charges are r²SCAN's. A metal counts as bonded to O and to H within 2.65 and 2.45 Å for In and 2.55 and 2.25 Å for W. A bond to O is broken or made if it passes that by 0.15 Å on both sides. Coordinates are in Å from the O, the vacant site, the H or the middle of two H.", "film's_making": "The film is modelled by 6 cubic and periodic cells of 156 atoms, with no surface and no hydrogen of their own. They're fully oxidised (In at +3, W at +6), so no cation dopes them, and they have no carriers. A learned potential cooled each from a melt, at 30 K/ps from 1,900 to 700 K, at no pressure. Its cations began mixed at random, and cells so small can't show whether they would separate. 1 more of this film's cells was dropped for beginning to crystallise. r²SCAN relaxed the cells to zero pressure, though a cube keeps a shear stress, mostly of 1 to 2 GPa, and aged them: it put a vacancy (neutral, and +2) or a proton at each O, or a hydride beside each metal atom, relaxed, undid that and relaxed again, and kept forms that were over 0.04 eV lower with no O–O or metal–metal bond. A wider search can still find lower ones. A sputtered or ALD film isn't made so, and its structure may differ.", "known_errors": "A random sample of defects was repeated, across some tens of amorphous oxides of In or Sn with various other cations. At the same structures, 55 r²SCAN barriers differed in VASP by 0.04 eV (root mean square; 5% of their mean). Against the RPA at the same structures, 227 barriers differed by 14% of their mean in r²SCAN, 8% in HSE06, 7% in DD-PBE0 and 18% in HISS (root mean squares). On average r²SCAN's were 7% lower, and HISS's 7% higher. The following tests are of the same methods in amorphous In–Ga–Zn oxides, and not in this film. At 34 sites r²SCAN's search was repeated with twice the effort and another seed. Of their 50 lowest barriers, 37 stayed within 0.05 eV. The rest moved by a median of 24%, and three several-fold, mostly as the defect began in another form. At the full cutoff and with opposite finite differences, 12 hops' r²SCAN prefactors moved by 0.08 of a decade (root mean square; 20%), but the harmonic approximation itself wasn't tested. Converged again in cells eight times as large, in r²SCAN at the lower cutoff, 61 barriers moved by 0.10 eV (root mean square; 12% of their mean), and most where the defect rearranges the film widely. Nine more had saddles whose filled level lay over r²SCAN's conduction edge or within 0.3 eV of it, and at least four of those ionised. Even with their electrons kept at the defect, the nine fell by 25% on average (17% in HSE06 at those structures), and two by over 75%. ", "lab_check": "Nothing that this method gives for defects in this film has been checked against measurements. Against six measured amorphous oxides with Sn or Mg, HSE06's gaps were on average 31% too narrow, and HISS's and DD-PBE0's 12 and 15% off (root mean squares). What follows is of the same method in oxides of In, Ga and Zn alone. We found no measured barrier or rate that is known to be this defect's, so these values are unchecked. Models of films' anneals and transistors' drift that were built on like calculations have missed their tests against measurements.", "cell": {"atoms": "In56 W4 O96", "side_Å": 12.72, "film's_density_g/cm³": 7.04}, "site": "cell 6, site 119 (In2W), an O that was chosen at random, apart from its cell's others", "charges": [{"charge": "+2", "start": {"vacant_O_site_in_the_perfect_film,_which_isn't_the_chosen_one": {"its_metals_(and_how_many_O_each_has)": "In at 2.14 Å (6 O), In at 2.15 Å (6 O), In at 2.30 Å (6 O), In at 2.36 Å (5 O)", "Bader_charge_e": -1.29, "electron's_potential_energy_over_the_mean_at_O_eV": 0.53}}, "search": "19 relaxations at neighbouring places, 34 NEBs and 41 saddles", "hops": [{"hop": "the vacancy moves", "saddles_on_the_way": 1, "film's_change": {"furthest_move": "O by 2.61 Å", "move_over_0.5_Å": "3 O and 1 In", "bonds_broken": "4 In–O", "bonds_made": "3 In–O"}, "saddle": {"its_unstable_mode_moves_most": "O", "moving_O's_metals": "In at 2.02 Å (5 O), In at 2.08 Å (6 O), In at 2.52 Å (5 O)", "atoms_within_3.5_Å_of_the_moving_O_xyz": "O 0.00 0.00 0.00; In -1.31 1.38 -0.70; In -0.20 -1.99 -0.56; In 0.37 -0.39 2.46; O 0.57 -2.14 1.44; O 0.93 -1.33 -2.24; O 1.50 1.21 2.00; O -1.57 2.11 1.28; In 2.83 0.38 0.71; O -2.29 -1.38 -1.49; In 1.54 0.79 -2.67; O 0.92 3.08 -0.48; O -0.31 1.68 -2.87; In 0.34 2.98 1.62", "imaginary_wavenumber_cm⁻¹": 74}, "end": {"metals_about_the_emptied_site": "In4"}, "end_over_the_start_eV": {"r²SCAN": 0.07, "HSE06": 0.32, "DD-PBE0": 0.3, "HISS": 0.55, "HSE06, relaxed": 0.34}, "barrier_eV": {"r²SCAN": 0.55, "HSE06": 0.63, "DD-PBE0": 0.63, "HISS": 0.78}, "barrier's_range_across_methods": {"eV": 0.24, "percent_of_their_mean": 37}, "zero-point_change_eV": -0.02, "rates": {"100 °C": {"prefactor_THz": 8.0, "log10_of_the_rate_per_second": {"r²SCAN": 5.5, "HSE06": 4.3, "DD-PBE0": 4.4, "HISS": 2.3}, "range_in_decades": 3.2}, "250 °C": {"prefactor_THz": 7.5, "log10_of_the_rate_per_second": {"r²SCAN": 7.6, "HSE06": 6.8, "DD-PBE0": 6.8, "HISS": 5.3}, "range_in_decades": 2.3}, "400 °C": {"prefactor_THz": 7.4, "log10_of_the_rate_per_second": {"r²SCAN": 8.8, "HSE06": 8.1, "DD-PBE0": 8.2, "HISS": 7.0}, "range_in_decades": 1.8}}, "notes": ["At the saddle, relaxing in HSE06 led to another structure, with a move of 0.7 Å, so that has no value."]}, {"hop": "the vacancy moves", "saddles_on_the_way": 2, "film's_change": {"furthest_move": "O by 1.96 Å", "move_over_0.5_Å": "7 O and 1 In", "bonds_broken": "7 In–O and 1 W–O", "bonds_made": "1 In–O and 1 W–O"}, "saddle": {"its_unstable_mode_moves_most": "O", "moving_O's_metals": "In at 2.10 Å (6 O), In at 2.19 Å (6 O), In at 2.19 Å (6 O)", "atoms_within_3.5_Å_of_the_moving_O_xyz": "O 0.00 0.00 0.00; In 1.81 -0.95 -0.47; In -2.17 0.04 -0.23; In 0.58 2.01 -0.65; O -1.67 2.11 -0.46; O 0.75 -2.86 0.22; O 1.41 -0.63 -2.54; O -2.22 0.73 1.85; In -0.71 -0.08 2.95; O 2.68 1.22 -0.85; O 0.44 2.91 1.25; O -2.15 -0.12 -2.41; O -0.17 1.53 -2.84; O 2.81 -0.75 1.40; W -0.48 -0.37 -3.35", "imaginary_wavenumber_cm⁻¹": 37}, "end": {"metals_about_the_emptied_site": "In2W"}, "end_over_the_start_eV": {"r²SCAN": 0.12, "HSE06": 0.35, "DD-PBE0": 0.33, "HISS": 0.59, "HSE06, relaxed": 0.38}, "barrier_eV": {"r²SCAN": 0.63, "HSE06": 0.83, "DD-PBE0": 0.81, "HISS": 1.06, "HSE06, relaxed": 0.89}, "barrier's_range_across_methods": {"eV": 0.43, "percent_of_their_mean": 51}, "zero-point_change_eV": -0.09, "other_saddles_that_slow_it": [{"over_r²SCAN's_highest_eV": {"r²SCAN": -0.12, "HSE06": -0.2, "DD-PBE0": -0.2, "HISS": -0.28}, "imaginary_wavenumber_cm⁻¹": 135, "zero-point_change_eV": -0.05, "prefactor_THz": {"100 °C": 15.0, "250 °C": 12.0, "400 °C": 10.0}}], "rates": {"100 °C": {"prefactor_THz": 92.0, "log10_of_the_rate_per_second": {"r²SCAN": 5.3, "HSE06": 2.7, "DD-PBE0": 3.0, "HISS": -0.4, "HSE06, relaxed": 2.0}, "range_in_decades": 5.8}, "250 °C": {"prefactor_THz": 65.0, "log10_of_the_rate_per_second": {"r²SCAN": 7.6, "HSE06": 5.8, "DD-PBE0": 5.9, "HISS": 3.5, "HSE06, relaxed": 5.2}, "range_in_decades": 4.0}, "400 °C": {"prefactor_THz": 56.0, "log10_of_the_rate_per_second": {"r²SCAN": 8.8, "HSE06": 7.5, "DD-PBE0": 7.6, "HISS": 5.8, "HSE06, relaxed": 7.0}, "range_in_decades": 3.0}}, "notes": ["Its rates count the other saddle given too, while the barrier and the prefactor beside them are those of r²SCAN's highest alone. A height over it is from single points at both saddles, as the search left them, with spin tested only at a narrow gap. Relaxed HSE06 takes HSE06's."]}, {"hop": "the vacancy moves", "saddles_on_the_way": 1, "film's_change": {"furthest_move": "O by 2.27 Å", "move_over_0.5_Å": "2 O", "bonds_broken": "2 In–O", "bonds_made": "3 In–O"}, "saddle": {"its_unstable_mode_moves_most": "O", "moving_O's_metals": "In at 2.19 Å (6 O), In at 2.25 Å (6 O), In at 2.35 Å (5 O)", "atoms_within_3.5_Å_of_the_moving_O_xyz": "O 0.00 0.00 0.00; In 0.28 0.63 -2.07; In -1.12 -1.27 1.49; In 1.86 -0.62 1.30; O 0.31 -0.17 2.60; In -2.23 1.43 0.09; O -1.96 0.65 -1.87; O -2.78 -0.73 0.38; O 2.31 -0.06 -1.92; O 2.30 -2.20 0.02; O -0.26 -1.43 -2.85; O 3.03 0.89 0.68; In 1.58 -2.30 -1.93; O -2.03 1.65 2.25", "imaginary_wavenumber_cm⁻¹": 53}, "end": {"metals_about_the_emptied_site": "In3"}, "end_over_the_start_eV": {"r²SCAN": 0.51, "HSE06": 0.65, "DD-PBE0": 0.65, "HISS": 0.74}, "barrier_eV": {"r²SCAN": 0.74, "HSE06": 0.89, "DD-PBE0": 0.88, "HISS": 1.01, "HSE06, relaxed": 0.91}, "barrier's_range_across_methods": {"eV": 0.27, "percent_of_their_mean": 31}, "zero-point_change_eV": -0.04, "rates": {"100 °C": {"prefactor_THz": 6.2, "log10_of_the_rate_per_second": {"r²SCAN": 2.8, "HSE06": 0.8, "DD-PBE0": 0.9, "HISS": -0.9, "HSE06, relaxed": 0.5}, "range_in_decades": 3.7}, "250 °C": {"prefactor_THz": 5.2, "log10_of_the_rate_per_second": {"r²SCAN": 5.6, "HSE06": 4.1, "DD-PBE0": 4.2, "HISS": 3.0, "HSE06, relaxed": 4.0}, "range_in_decades": 2.6}, "400 °C": {"prefactor_THz": 4.9, "log10_of_the_rate_per_second": {"r²SCAN": 7.2, "HSE06": 6.0, "DD-PBE0": 6.1, "HISS": 5.1, "HSE06, relaxed": 5.9}, "range_in_decades": 2.1}}, "notes": ["At the end, relaxing in HSE06 led to another structure, with a move of 0.5 Å, so that has no value."]}]}], "note_on_the_runs": "A run of rough relaxations has up to four, with the time of all and the steps of the longest.", "run_times": ["rough r²SCAN relaxations of a search, in our DFT code, 6 runs (155 atoms): 421 to 1,383 s each on 4 vCPUs (AMD EPYC, Intel Xeon).", "rough r²SCAN bands, with their saddles and descents, in our DFT code, 34 runs (155 atoms): 339 to 6,748 s each on 4 vCPUs (AMD EPYC, Intel Xeon).", "r²SCAN saddle search and single point, in our DFT code, 3 runs (155 atoms): 308 to 562 s each on 8 vCPUs (AMD EPYC, Intel Xeon).", "single points in HSE06, DD-PBE0, HISS, with the search for lower states, in our DFT code, 6 runs (155 atoms): 44 to 73 s each on one H100.", "HSE06 saddle search and single point, in our DFT code, 3 runs (155 atoms): 34 to 63 s each on one H100.", "r²SCAN relaxation and single point, in our DFT code, 3 runs (155 atoms): 274 to 436 s each on 8 vCPUs (AMD EPYC, Intel Xeon).", "HSE06 relaxation and single point, in our DFT code, 3 runs (155 atoms): 25 to 28 s each on one H100.", "the whole cell's rough r²SCAN force constants, by finite differences, in our DFT code, 5 runs (155 atoms): 161 to 191 s each on one H100.", "single points in r²SCAN, HSE06, DD-PBE0, HISS, with the search for lower states, in our DFT code, 2 runs (155 atoms): 44 to 45 s each on one H100."]}